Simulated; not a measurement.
{"series": "Re clusters on bare GaN(10-10)", "what_changes": "the number of atoms", "about": "These values are gathered from the members' own records, and the series may have further members that aren't given here. A pair of members is compared in the methods that have both. The methods disagree on it if two put it in opposite orders, each by more than any stated margin, and it's otherwise too close to tell if one is within that margin. Signs are counted likewise. A percentage is null where the mean size is within the margin. Agreement between methods doesn't show that they're right.", "quantities": [{"quantity": "heaped less flat, for the whole cluster (positive if flat is lower), in eV", "methods_and_checks": ["Slab DFT in our DFT code, on the lowest flat and heaped clusters that a search with learned potentials and DFT found. Each semilocal method relaxed those, and any hybrid's or VASP's values are single points. A positive binding is a gain. One that breaks or much stretches a bond of the slab counts as reacted, and is used only where no other was found, or where most clusters react. A cluster is heaped if an atom sits on top of others, or stands over 1.2 Å above one and clearly further from the slab, so an upright one counts. Any other is called flat, and can be tilted, puckered or even three-dimensional. Either may be a saddle. This method missed our own marks against measurements. In r²SCAN+rVV10, dimers' binding on metals had a median error of 47% (0.09 eV; always guessing the measured median gives 34%), too strong in 6 of 14, with the right sign in 10 of 11 changes over 0.1 eV. Lone atoms' binding, nearly all on metals, had a median error of 26% (0.53 eV; always guessing the measured median gives 15%), too strong in 21 of 26, with the right sign in 48 of 62 changes over 0.1 eV. Whether the flat cluster of six is the lower gave the observed wetting in 50 of 59 pairs, and wrongly said 'wets' in 9 and 'does not wet' in 0, while guessing that metals alone are wetted gets 50. No nitride, silica or passivated face was among these. The search can miss a form's lowest cluster, and the slab, its mesh or a sheet's cell can be too small. A search of twice the effort from another seed, on 25 random pairs whose surface mostly stays intact, ended over 0.1 eV lower for 8 of 129 structures and as much higher for 1 (by at most 1.2 eV, or 11% of that one's binding against free atoms). It found 6 forms that the first hadn't, and missed 3. With a denser mesh (and a metal one layer thicker) or a wider sheet, the binding per atom of 12 clusters of four against free atoms moved by at most 0.09 eV (2%). Heaped less flat moved by at most 0.11 eV (10% of its mean size), but for one case whose new search missed the lowest heap, by 2.0 eV."], "members": [{"member": "2 atoms", "note": "Its own record lists doubts.", "r²SCAN+rVV10": 1.38, "PBEsol": 1.28, "rev-vdW-DF2": 1.35, "HSE06+D3(BJ)": 1.48}, {"member": "3 atoms", "note": "Its own record lists doubts.", "r²SCAN+rVV10": 0.7, "PBEsol": 0.36, "rev-vdW-DF2": 0.29}, {"member": "4 atoms", "note": "Its own record lists doubts.", "r²SCAN+rVV10": 0.79, "PBEsol": 0.44, "rev-vdW-DF2": 0.36, "HSE06+D3(BJ)": 0.54}, {"member": "5 atoms", "note": "Its own record lists doubts.", "r²SCAN+rVV10": 0.45, "PBEsol": 0.16, "rev-vdW-DF2": 0.19}, {"member": "6 atoms", "note": "Its flat form's atoms differ in height by 0.8 Å, so that form isn't a level layer. Its own record lists doubts.", "r²SCAN+rVV10": 0.78, "PBEsol": 0.38, "rev-vdW-DF2": 0.37, "HSE06+D3(BJ)": 0.93}], "agreement": {"margin": 0.05, "all methods": {"on_each_member's_sign": {"agree": 5, "disagree": 0}, "on_each_pair's_order": {"agree": 8, "disagree": 1, "too_close_to_tell": 1}}, "PBEsol against r²SCAN+rVV10": {"on_each_member's_sign": {"agree": 5, "disagree": 0}, "on_each_pair's_order": {"agree": 8, "disagree": 0, "too_close_to_tell": 2}, "mean_difference": -0.296, "mean_absolute_difference_as_percent_of_the_mean_size": 36.1, "mean_absolute_difference_in_changes_between_members_as_percent_of_their_mean_size": 33.8}, "rev-vdW-DF2 against r²SCAN+rVV10": {"on_each_member's_sign": {"agree": 5, "disagree": 0}, "on_each_pair's_order": {"agree": 9, "disagree": 0, "too_close_to_tell": 1}, "mean_difference": -0.308, "mean_absolute_difference_as_percent_of_the_mean_size": 37.6, "mean_absolute_difference_in_changes_between_members_as_percent_of_their_mean_size": 48.7}, "HSE06+D3(BJ) against r²SCAN+rVV10": {"on_each_member's_sign": {"agree": 3, "disagree": 0}, "on_each_pair's_order": {"agree": 2, "disagree": 0, "too_close_to_tell": 1}, "mean_difference": 0.0, "mean_absolute_difference_as_percent_of_the_mean_size": 16.9, "mean_absolute_difference_in_changes_between_members_as_percent_of_their_mean_size": 66.7}}}, {"quantity": "binding of the last atom, against a lone adatom, in eV", "methods_and_checks": ["Slab DFT in our DFT code, on the lowest flat and heaped clusters that a search with learned potentials and DFT found. Each semilocal method relaxed those, and any hybrid's or VASP's values are single points. A positive binding is a gain. One that breaks or much stretches a bond of the slab counts as reacted, and is used only where no other was found, or where most clusters react. A cluster is heaped if an atom sits on top of others, or stands over 1.2 Å above one and clearly further from the slab, so an upright one counts. Any other is called flat, and can be tilted, puckered or even three-dimensional. Either may be a saddle. This method missed our own marks against measurements. In r²SCAN+rVV10, dimers' binding on metals had a median error of 47% (0.09 eV; always guessing the measured median gives 34%), too strong in 6 of 14, with the right sign in 10 of 11 changes over 0.1 eV. Lone atoms' binding, nearly all on metals, had a median error of 26% (0.53 eV; always guessing the measured median gives 15%), too strong in 21 of 26, with the right sign in 48 of 62 changes over 0.1 eV. Whether the flat cluster of six is the lower gave the observed wetting in 50 of 59 pairs, and wrongly said 'wets' in 9 and 'does not wet' in 0, while guessing that metals alone are wetted gets 50. No nitride, silica or passivated face was among these. The search can miss a form's lowest cluster, and the slab, its mesh or a sheet's cell can be too small. A search of twice the effort from another seed, on 25 random pairs whose surface mostly stays intact, ended over 0.1 eV lower for 8 of 129 structures and as much higher for 1 (by at most 1.2 eV, or 11% of that one's binding against free atoms). It found 6 forms that the first hadn't, and missed 3. With a denser mesh (and a metal one layer thicker) or a wider sheet, the binding per atom of 12 clusters of four against free atoms moved by at most 0.09 eV (2%). Heaped less flat moved by at most 0.11 eV (10% of its mean size), but for one case whose new search missed the lowest heap, by 2.0 eV."], "members": [{"member": "2 atoms", "note": "Its own record lists doubts.", "r²SCAN+rVV10": 2.47, "PBEsol": 2.23, "rev-vdW-DF2": 2.18, "HSE06+D3(BJ)": 2.52}, {"member": "3 atoms", "note": "Its own record lists doubts.", "r²SCAN+rVV10": 2.02, "PBEsol": 2.0, "rev-vdW-DF2": 1.63}, {"member": "4 atoms", "note": "Its own record lists doubts.", "r²SCAN+rVV10": 2.73, "PBEsol": 2.82, "rev-vdW-DF2": 2.63}, {"member": "5 atoms", "note": "Its own record lists doubts.", "r²SCAN+rVV10": 2.82, "PBEsol": 2.58, "rev-vdW-DF2": 2.45}, {"member": "6 atoms", "note": "Its flat form's atoms differ in height by 0.8 Å, so that form isn't a level layer. Its own record lists doubts.", "r²SCAN+rVV10": 3.65, "PBEsol": 3.88, "rev-vdW-DF2": 3.55}], "agreement": {"margin": 0.05, "all methods": {"on_each_member's_sign": {"agree": 5, "disagree": 0}, "on_each_pair's_order": {"agree": 9, "disagree": 1}}, "PBEsol against r²SCAN+rVV10": {"on_each_member's_sign": {"agree": 5, "disagree": 0}, "on_each_pair's_order": {"agree": 9, "disagree": 1}, "mean_difference": -0.036, "mean_absolute_difference_as_percent_of_the_mean_size": 6.0, "mean_absolute_difference_in_changes_between_members_as_percent_of_their_mean_size": 35.2}, "rev-vdW-DF2 against r²SCAN+rVV10": {"on_each_member's_sign": {"agree": 5, "disagree": 0}, "on_each_pair's_order": {"agree": 9, "disagree": 1}, "mean_difference": -0.25, "mean_absolute_difference_as_percent_of_the_mean_size": 9.1, "mean_absolute_difference_in_changes_between_members_as_percent_of_their_mean_size": 23.5}}}, {"quantity": "energy per atom over the bulk metal, in eV", "methods_and_checks": ["Slab DFT in our DFT code, on the lowest flat and heaped clusters that a search with learned potentials and DFT found. Each semilocal method relaxed those, and any hybrid's or VASP's values are single points. A positive binding is a gain. One that breaks or much stretches a bond of the slab counts as reacted, and is used only where no other was found, or where most clusters react. A cluster is heaped if an atom sits on top of others, or stands over 1.2 Å above one and clearly further from the slab, so an upright one counts. Any other is called flat, and can be tilted, puckered or even three-dimensional. Either may be a saddle. This method missed our own marks against measurements. In r²SCAN+rVV10, dimers' binding on metals had a median error of 47% (0.09 eV; always guessing the measured median gives 34%), too strong in 6 of 14, with the right sign in 10 of 11 changes over 0.1 eV. Lone atoms' binding, nearly all on metals, had a median error of 26% (0.53 eV; always guessing the measured median gives 15%), too strong in 21 of 26, with the right sign in 48 of 62 changes over 0.1 eV. Whether the flat cluster of six is the lower gave the observed wetting in 50 of 59 pairs, and wrongly said 'wets' in 9 and 'does not wet' in 0, while guessing that metals alone are wetted gets 50. No nitride, silica or passivated face was among these. The search can miss a form's lowest cluster, and the slab, its mesh or a sheet's cell can be too small. A search of twice the effort from another seed, on 25 random pairs whose surface mostly stays intact, ended over 0.1 eV lower for 8 of 129 structures and as much higher for 1 (by at most 1.2 eV, or 11% of that one's binding against free atoms). It found 6 forms that the first hadn't, and missed 3. With a denser mesh (and a metal one layer thicker) or a wider sheet, the binding per atom of 12 clusters of four against free atoms moved by at most 0.09 eV (2%). Heaped less flat moved by at most 0.11 eV (10% of its mean size), but for one case whose new search missed the lowest heap, by 2.0 eV."], "members": [{"member": "2 atoms", "note": "Its own record lists doubts.", "r²SCAN+rVV10": 3.47, "PBEsol": 3.67, "rev-vdW-DF2": 3.31}, {"member": "3 atoms", "note": "Its own record lists doubts.", "r²SCAN+rVV10": 3.2, "PBEsol": 3.37, "rev-vdW-DF2": 3.13}, {"member": "4 atoms", "note": "Its own record lists doubts.", "r²SCAN+rVV10": 2.89, "PBEsol": 3.02, "rev-vdW-DF2": 2.79}, {"member": "5 atoms", "note": "Its own record lists doubts.", "r²SCAN+rVV10": 2.69, "PBEsol": 2.86, "rev-vdW-DF2": 2.62}, {"member": "6 atoms", "note": "Its flat form's atoms differ in height by 0.8 Å, so that form isn't a level layer. Its own record lists doubts.", "r²SCAN+rVV10": 2.42, "PBEsol": 2.53, "rev-vdW-DF2": 2.32}], "agreement": {"margin": 0.04, "all methods": {"on_each_member's_sign": {"agree": 5, "disagree": 0}, "on_each_pair's_order": {"agree": 10, "disagree": 0}}, "PBEsol against r²SCAN+rVV10": {"on_each_member's_sign": {"agree": 5, "disagree": 0}, "on_each_pair's_order": {"agree": 10, "disagree": 0}, "mean_difference": 0.156, "mean_absolute_difference_as_percent_of_the_mean_size": 5.3, "mean_absolute_difference_in_changes_between_members_as_percent_of_their_mean_size": 8.4}, "rev-vdW-DF2 against r²SCAN+rVV10": {"on_each_member's_sign": {"agree": 5, "disagree": 0}, "on_each_pair's_order": {"agree": 10, "disagree": 0}, "mean_difference": -0.1, "mean_absolute_difference_as_percent_of_the_mean_size": 3.4, "mean_absolute_difference_in_changes_between_members_as_percent_of_their_mean_size": 8.0}}}]}